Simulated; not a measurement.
{"formula": "KSrF3", "space_group": "Pnma", "property": "orbital make-up of the electronic states", "method": {"name": "r²SCAN, with Löwdin's projections of the states", "program": "our DFT code", "known_error": "In our tests on 61 crystals, our DFT code and VASP agreed within 0.05 eV on a centre and 1 point on a share nine times in ten, but another choice of orbitals often changes a share by 10 to 60% of itself, and typically moves a centre by 0.1 eV, or by 0.3 for an early metal's d and 0.7 for a metal's p."}, "notes": ["Our DFT code projects the states on free atoms' orbitals, made orthogonal by Löwdin's method, and our own script averages over energy, so counts and shares are approximate.", "A shell's centre is the mean energy of the middle 80% of its filled states, over all its element's atoms, and its marks are the means around their 10% and 90% points. Its count includes its share of the bonds, so a formally empty shell has one too.", "What a shell has below the lowest energy that is counted, as in the 2s bands of N, O and F, is left out, so its count can be short.", "Energies are from the valence-band top, and states are counted down to −12 eV, or −17 for K 3p. A shell may have gaps between its marks, so its centre is a mean and needn't be a level. Weight in a distant band can pull a mark far out, and the centre too.", "The shares of the highest filled and the lowest empty state are means over any states that are degenerate with them. Those within 0.3 eV can differ, since a flatter band nearby can outweigh that state.", "The empty d shell of Sr is projected on for the shares, and not for the counts.", "The d shell of Sr is wide enough to take in part of the neighbours' states, so its weight in the filled states can be too high.", "The remaining notes are on the crystal's structure and ground state.", "The gap of a halide in r²SCAN is typically 25 to 35% too narrow, by our tests."], "caution": "Some of these results are doubtful; see the notes after them.", "structure": {"cell": {"a": 6.573, "b": 9.043, "c": 6.351}, "sites": [["K", "4c", 0.0546, 0.25, 0.4804], ["Sr", "4a", 0, 0, 0], ["F", "4c", 0.443, 0.25, 0.6203], ["F", "8d", 0.2041, 0.5655, 0.701]], "relaxed_in": "r²SCAN", "starting_structure": "a guess, made by putting other elements into another crystal's structure, and relaxing or resizing it with learned potentials"}, "values": {"filled_shells": {"K 3p": {"electrons_per_atom": 6.0, "centre_eV": -9.47, "lower_mark_eV": -9.5, "upper_mark_eV": -9.4}, "F 2p": {"electrons_per_atom": 5.8, "centre_eV": -0.43, "lower_mark_eV": -1.0, "upper_mark_eV": -0.1}}, "shares_within_0.3_eV_of_the_valence_band_top_percent": {"F 2p": 97, "Sr 4d": 1, "the rest": 2}, "shares_within_0.3_eV_of_the_conduction_band_bottom_percent": {"Sr 4d": 1, "F 2p": 1, "the rest": 98}, "shares_of_the_highest_filled_state_percent": {"F 2p": 98, "the rest": 2}, "shares_of_the_lowest_empty_state_percent": {"Sr 4d": 1, "the rest": 99}}, "ground_state": {"method": "r²SCAN", "program": "our DFT code", "energy_above_hull_meV_per_atom": 63, "magnetic_order": "none"}, "notes_on_the_results": {"notes": ["The highest energy at which K 3p holds most of the states is −9.36 eV, and the next band begins 8.15 eV above that.", "The rest of the states lies in shells that aren't named, such as most elements' outer s, or in no orbital, as between the atoms. At the conduction-band bottom it is so large that the named shells are a poor description. Most metals' empty p shells aren't projected on, so their neighbours' counts and shares take in part of that weight."]}, "run_times": {"this_property": ["Our DFT code, r²SCAN single point with density of states, 2 runs (20 atoms, 48 k-points, 486-point k-mesh for the density of states): 33 to 39 s each on 16 vCPUs (Intel Xeon).", "Of these, the runs added for the analysis of the shells (methods run: r²SCAN) used 8.8 vCPU-minutes.", "Of these, the runs added for the analysis of the band edges (methods run: r²SCAN) used 10 vCPU-minutes.", "A calculation may also rest on runs that weren't added for it."]}}